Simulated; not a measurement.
{"material": "P-62m TaN(10-10) on Pnma BaSi₂O₅(100)", "family": "metals on semiconductors and insulators", "design": {"substrate": "BaSi2O5", "film": "TaN", "fit": 1}, "method": "One abrupt interface between two stoichiometric slabs in vacuum, at 0 K, with the film strained to the substrate. Indices are on the axes of each space group's standard setting. Each crystal was relaxed beforehand in r²SCAN+rVV10 in VASP. The learned potential PET-MAD ranked its faces and endings, and with D3 chose the arrangement, and but for magnetic metals and some other magnets set the film's thinning and inner displacements and each slab's far face, which DFT holds as they are. r²SCAN+rVV10 in our DFT code (PAW, 480 eV, dipole correction) relaxed up to 6 Å on each side of the interface, and the same atoms of each slab alone, for up to three pairs of endings. The values are those of the pair with the highest work of separation less the cost of its two cuts, which is the potential's less what the bare slabs gain in DFT. Band edges are those of the unstrained bulk crystals in HSE06, plus any spin–orbit shift from r²SCAN in VASP, lined up by the atoms' potentials in each slab's middle, and followed to the interface along any field there.", "check_against_measurements": {"summary": "The barriers were compared with published measurements on 249 pairs, whatever face was measured and with a pair's two barriers related by its measured gap, and were 0.45 eV off for electrons and 0.53 for holes (root mean square), with the largest misses on wide gaps. Their differences between two substrates under one metal beat predicting none, though for electrons only narrowly without the gaps of over 5 eV, but those between two metals on one substrate didn't: they were 0.44 eV off against 0.38, though 70% of those measured at 0.2 eV or more had the right sign. The works were compared with those of 62 pairs, mostly from liquid drops on ceramics or glass and then raised by 28% (the median by which the solid metals' calculated surface energies exceed their liquids' measured surface tensions), and were 0.76 J/m² too high on average, most of all on nitrides, SiC and diamond, and their differences were worse than predicting none (1.04 against 0.54 J/m²). The dipole is unchecked. Where two metals' barriers were calculated to differ by 0.65 eV or more, the measured difference was typically a third of that, so a ranking of metals is the calculation's, and may not hold in real contacts. The 25 electron barriers that were calculated at 0.6 eV or less, with 1.5 eV or more for holes, were 0.5 eV too low on average. About a fifth of the library was added after this comparison: most of its magnets, ordered alloys and semimetals, every crystal of over 24 atoms, and those with Pr, Nd or a noble gas. Eleven electron barriers with those metals, seven of them Cr's, were then 0.77 eV off, or 0.43 without Cr on BN, which was 2.2 eV too low. Three more were stopped unfinished.", "properties": {"electron barrier": {"bar": "missed, with an error in a change of substrate of 0.63 eV, against a bar of 0.40 and 1.31 for predicting no change", "least_change_taken_as_resolved": "0.65 eV"}, "hole barrier": {"bar": "missed, with an error in a change of substrate of 0.80 eV, against a bar of 0.40 and 1.71 for predicting no change", "least_change_taken_as_resolved": "0.8 eV"}}, "failed": {"a barrier's change between two metals on one substrate": "an error of 0.44 eV, against a bar of 0.40 and 0.38 for predicting no change", "work of separation": "an error in a change of 1.04 J/m², against a bar of 0.45 and 0.54 for predicting no change"}}, "known_limit": "Against measurements of liquid metals on crystals with a gap, this method's works of separation did worse than predicting no change. They are those of ideal, clean faces, and can be many times the measured ones, above all on diamond, SiC and nitrides.", "warnings": ["Only those faces of BaSi₂O₅ that have small cells were tried, so it may have one of lower energy.", "Nothing tests how far the two crystals would react in time, or whether this interface could be grown. Other faces, endings or oxygen contents can give very different values."], "caution": "Some of these results are doubtful; see the notes after them.", "substrate": {"formula": "BaSi2O5", "space_group": "Pnma", "lattice_lengths_A": [13.518, 7.658, 4.581], "face": "(100)", "cells_in_the_ending": 1, "outer_planes_before_relaxing": "Ba, O₂ at 0.6 Å, Si₂O at 1.8 Å, O₂ at 2.4 Å", "on_the_relaxed_bare_face": "each element's outermost atom lies at a depth of 0.0 Å for Ba, 0.3 Å for O and 1.6 Å for Si", "hse06_gap_eV": 6.68, "r2scan_rvv10_gap_without_spin_orbit_coupling_eV": 5.45, "spin_orbit_coupling_included": true, "bare_ionisation_energy_eV": 6.08, "bare_electron_affinity_eV": -0.61}, "film": {"formula": "TaN", "space_group": "P-62m", "lattice_lengths_A": [5.193, 5.193, 2.905], "face": "(10-10)", "cells_in_the_ending": 1, "outer_planes_before_relaxing": "TaN, TaN at 1.6 Å, TaN at 2.9 Å", "on_the_relaxed_bare_face": "each element's outermost atom lies at a depth of 0.0 Å for Ta and 0.1 Å for N", "note": "The lattice lengths are the unstrained crystal's, and the bare levels the strained film's.", "bare_work_function_eV": 3.75}, "fit": "7 cells of TaN(10-10) on 3 of BaSi₂O₅(100), with [1-21-6] along [010], in 105.2 Å² and 270 atoms; the film is strained by +2.1% and −2.3% in the plane and +0.4% along its normal", "values": {"electron_barrier_eV": 0.57, "hole_barrier_eV": 6.11, "work_of_separation_J_per_m2": 1.05, "shortest_distance_across_A": 2.07, "interface_dipole_eV": 3.78}, "standard_errors": {"electron_barrier_eV": 0.06, "hole_barrier_eV": 0.06, "interface_dipole_eV": 0.06}, "definitions": {"electron_barrier_eV": "The substrate's conduction edge less the Fermi level.", "hole_barrier_eV": "The Fermi level less the substrate's valence edge.", "work_of_separation_J_per_m2": "The energy to part the interface into two relaxed slabs, with the film still strained.", "shortest_distance_across_A": "The shortest distance between an atom of the substrate and one of the film.", "interface_dipole_eV": "How far joining raises the film's levels against the substrate's, from where a common vacuum level puts them.", "standard_errors": "Rough allowances for tied endings, a field in a slab, charge in r²SCAN's bands or a semimetal's gap on the k-mesh. They aren't statistical, and leave out the method's own error."}, "search": ["the learned potential PET-MAD, with D3's dispersion, relaxed 48 placings of 3 pairs of endings, and has a work of separation of 1.11 J/m² for this one", "BaSi₂O₅ ends, before relaxing and in one cell of its face, in Ba, O₂ at 0.6 Å, Si₂O at 1.8 Å, O₂ at 2.4 Å", "TaN ends, before relaxing and in one cell of its face, in TaN, TaN at 1.6 Å, TaN at 2.9 Å"], "other_endings": ["in the same DFT with TaN ending in TaN, TaN at 1.8 Å, which ranks 0.28 J/m² behind: electron barrier 1.33 eV, hole barrier 5.35 eV, dipole +3.91 eV and work of separation 0.71 J/m², with a bare work function of 4.63 eV for TaN and Ta–O nearest across (its joined cell's furthest atom, of O, moved 1.30 Å; less sure, for a rearranged joined cell)", "in the same DFT with TaN ending in TaN, TaN at 1.4 Å, TaN at 3.0 Å, which ranks 0.37 J/m² behind: electron barrier 1.10 eV, hole barrier 5.58 eV, dipole +4.05 eV and work of separation 0.59 J/m², with a bare work function of 4.54 eV for TaN and Ta–O nearest across (its joined cell's furthest atom, of O, moved 1.33 Å; less sure, for a rearranged joined cell)"], "bonding": "shortest distance across 2.07 Å (Ta–O, the film's atom first); contacts within 1.17 times their covalent radii and 0.7 Å of both atoms' shortest: Ta–O 4.8 per nm² at 2.07–2.25 Å, N–Ba 5.7 per nm² at 2.50–3.13 Å", "structure": {"cell_A": [[0.0, 7.658, 0.0], [-13.742, 0.0, 0.0], [0.0, 0.0, 46.08]], "symbols": "Ba O O O Si Si O O O O Si Si O O O Ba Ba O O O Si Si O O O O Si Si O O O Ba Ba O O O Si Si O O O O Si Si O O O Ba Ba O O O Si Si O O O O Si Si O O O Ba Ba O O O Si Si O O O O Si Si O O O Ba Ba O O O Si Si O O O O Si Si O O O Ba Ba O O O Si Si O O O O Si Si O O O Ba Ba O O O Si Si O O O O Si Si O O O Ba Ba O O O Si Si O O O O Si Si O O O Ba Ta N N Ta Ta N Ta N N Ta Ta N Ta N N Ta Ta N Ta N N Ta Ta N Ta N N Ta Ta N Ta N N Ta Ta N Ta N N Ta Ta N Ta N N Ta Ta N Ta N N Ta Ta N Ta N N Ta Ta N Ta N N Ta Ta N Ta N N Ta Ta N Ta N N Ta Ta N Ta N N Ta Ta N Ta N N Ta Ta N Ta N N Ta Ta N Ta N N Ta Ta N Ta N N Ta Ta N Ta N N Ta Ta N Ta N N Ta Ta N Ta N N Ta Ta N", "substrate_atoms": 144, "positions_from_the_learned_potential_A": [[-5.9, 1.92, 6.74], [-7.98, 3.42, 7.09], [-7.98, 0.41, 7.09], [-8.96, 5.74, 8.06], [-8.51, 7.28, 8.35], [-8.51, 4.21, 8.35], [-5.28, 3.43, 8.87], [-5.28, 0.41, 8.87], [-7.57, 4.27, 9.7], [-7.57, 7.21, 9.69], [-6.24, 0.36, 10.2], [-6.24, 3.47, 10.2], [-6.68, 1.92, 10.48], [-5.66, 4.11, 11.52], [-5.66, 7.38, 11.52], [-8.17, 5.74, 12.09], [-5.58, 1.91, 13.26], [-8.08, 3.55, 13.83], [-8.08, 0.28, 13.83], [-7.01, 5.74, 14.85], [-7.49, 7.29, 15.15], [-7.49, 4.2, 15.15], [-6.17, 3.38, 15.64], [-6.17, 0.45, 15.64], [-8.46, 4.28, 16.46], [-8.46, 7.21, 16.46], [-5.2, 0.37, 16.96], [-5.2, 3.46, 16.96], [-4.72, 1.91, 17.25], [-5.79, 4.11, 18.28], [-5.79, 7.38, 18.28], [-7.87, 5.74, 18.85], [-5.87, 1.91, 20.02], [-8.26, 3.46, 20.71], [-7.93, 0.24, 20.68], [-9.04, 5.76, 21.79], [-8.42, 7.26, 22.03], [-8.47, 4.25, 22.05], [-4.98, 3.41, 22.0], [-4.89, 0.41, 23.21], [-7.08, 4.54, 22.89], [-7.28, 7.12, 23.22], [-6.38, 0.65, 23.82], [-5.98, 3.41, 23.28], [-6.87, 2.05, 23.19], [-5.4, 3.67, 24.72], [-6.33, 0.62, 25.42], [-7.87, 4.45, 25.5], [-1.32, 1.92, 6.74], [-3.4, 3.42, 7.09], [-3.4, 0.41, 7.09], [-4.38, 5.74, 8.06], [-3.93, 7.28, 8.35], [-3.93, 4.21, 8.35], [-0.7, 3.43, 8.87], [-0.7, 0.41, 8.87], [-2.99, 4.27, 9.7], [-2.99, 7.21, 9.69], [-1.66, 0.36, 10.2], [-1.66, 3.47, 10.2], [-2.1, 1.92, 10.48], [-1.08, 4.11, 11.52], [-1.08, 7.38, 11.52], [-3.58, 5.74, 12.09], [-1.0, 1.91, 13.26], [-3.5, 3.55, 13.83], [-3.5, 0.28, 13.83], [-2.43, 5.74, 14.85], [-2.91, 7.29, 15.15], [-2.91, 4.2, 15.15], [-1.59, 3.38, 15.64], [-1.59, 0.45, 15.64], [-3.88, 4.28, 16.46], [-3.88, 7.21, 16.46], [-0.62, 0.37, 16.96], [-0.62, 3.46, 16.96], [-0.14, 1.91, 17.25], [-1.21, 4.11, 18.28], [-1.21, 7.38, 18.28], [-3.29, 5.74, 18.85], [-1.29, 1.91, 20.02], [-2.79, 3.95, 20.68], [-3.46, 0.67, 20.93], [-4.21, 5.96, 21.77], [-3.73, 7.48, 22.21], [-3.68, 4.4, 21.87], [-0.63, 3.73, 23.34], [-0.21, 0.68, 22.94], [-3.11, 4.34, 23.37], [-2.54, 7.28, 23.33], [-1.41, 0.6, 24.04], [-1.97, 3.62, 24.24], [-2.17, 2.01, 24.35], [-2.01, 4.56, 25.55], [-0.87, 7.59, 25.4], [-4.55, 6.1, 25.12], [-10.48, 1.92, 6.74], [-12.56, 3.42, 7.09], [-12.56, 0.41, 7.09], [-13.54, 5.74, 8.06], [-13.09, 7.28, 8.35], [-13.09, 4.21, 8.35], [-9.86, 3.43, 8.87], [-9.86, 0.41, 8.87], [-12.15, 4.27, 9.7], [-12.15, 7.21, 9.69], [-10.82, 0.36, 10.2], [-10.82, 3.47, 10.2], [-11.26, 1.92, 10.48], [-10.24, 4.11, 11.52], [-10.24, 7.38, 11.52], [-12.75, 5.74, 12.09], [-10.16, 1.91, 13.26], [-12.66, 3.55, 13.83], [-12.66, 0.28, 13.83], [-11.59, 5.74, 14.85], [-12.07, 7.29, 15.15], [-12.07, 4.2, 15.15], [-10.75, 3.38, 15.64], [-10.75, 0.45, 15.64], [-13.04, 4.28, 16.46], [-13.04, 7.21, 16.46], [-9.78, 0.37, 16.96], [-9.78, 3.46, 16.96], [-9.3, 1.91, 17.25], [-10.37, 4.11, 18.28], [-10.37, 7.38, 18.28], [-12.45, 5.74, 18.85], [-10.46, 1.91, 20.02], [-12.99, 3.54, 20.9], [-12.19, 0.16, 21.04], [-13.31, 5.8, 22.35], [-12.72, 7.33, 22.44], [-13.15, 4.17, 22.33], [-9.38, 3.51, 23.2], [-9.57, 0.49, 22.77], [-11.91, 3.77, 23.33], [-11.71, 7.17, 23.77], [-10.29, 0.22, 24.22], [-10.65, 3.26, 24.18], [-10.72, 1.73, 24.68], [-10.53, 4.17, 25.51], [-9.4, 7.05, 25.26], [-13.17, 5.35, 25.37], [-3.88, 4.64, 39.31], [-3.98, 6.67, 39.34], [-5.93, 0.6, 38.38], [-5.7, 6.16, 38.03], [-2.71, 5.58, 36.5], [-4.27, 6.88, 36.54], [-5.66, 6.13, 35.02], [-5.87, 0.57, 34.74], [-3.91, 6.59, 33.78], [-7.62, 0.12, 33.5], [-4.68, 7.22, 32.0], [-6.23, 0.85, 31.96], [-3.71, 4.48, 30.49], [-3.93, 6.58, 30.24], [-5.9, 0.56, 29.09], [-5.6, 6.09, 28.9], [-2.57, 5.34, 27.45], [-4.0, 6.67, 27.58], [-1.91, 6.83, 39.31], [-2.02, 1.2, 39.34], [-3.97, 2.79, 38.38], [-3.74, 0.69, 38.03], [-0.75, 0.11, 36.5], [-2.3, 1.41, 36.54], [-3.69, 0.66, 35.02], [-3.91, 2.76, 34.74], [-1.95, 1.12, 33.78], [-5.65, 2.31, 33.5], [-2.73, 1.75, 32.02], [-4.28, 3.04, 31.98], [-1.74, 6.68, 30.52], [-1.98, 1.12, 30.27], [-3.95, 2.75, 29.23], [-3.65, 0.61, 28.93], [-0.82, 0.21, 27.43], [-2.29, 1.39, 27.59], [-5.84, 2.45, 39.31], [-5.95, 4.49, 39.34], [-7.89, 6.07, 38.38], [-7.67, 3.98, 38.03], [-4.67, 3.39, 36.5], [-6.23, 4.69, 36.54], [-7.62, 3.94, 35.02], [-7.84, 6.04, 34.74], [-5.87, 4.4, 33.78], [-9.58, 5.59, 33.5], [-6.64, 5.04, 31.99], [-8.17, 6.34, 31.96], [-5.67, 2.3, 30.45], [-5.89, 4.42, 30.22], [-7.9, 6.11, 29.07], [-7.6, 3.97, 28.93], [-4.71, 3.35, 27.49], [-6.13, 4.66, 27.49], [-9.77, 5.73, 39.31], [-9.87, 0.11, 39.34], [-11.82, 1.7, 38.38], [-11.59, 7.26, 38.03], [-8.6, 6.67, 36.5], [-10.16, 0.31, 36.54], [-11.55, 7.22, 35.02], [-11.76, 1.66, 34.74], [-9.8, 0.02, 33.78], [-13.51, 1.21, 33.5], [-10.55, 0.67, 32.01], [-12.1, 1.95, 32.02], [-9.58, 5.62, 30.46], [-9.81, 0.07, 30.24], [-11.82, 1.72, 29.34], [-11.6, 7.26, 29.01], [-8.98, 6.95, 27.39], [-10.42, 0.52, 27.57], [-7.8, 0.26, 39.31], [-7.91, 2.3, 39.34], [-9.85, 3.88, 38.38], [-9.63, 1.79, 38.03], [-6.64, 1.2, 36.5], [-8.19, 2.5, 36.54], [-9.58, 1.75, 35.02], [-9.8, 3.85, 34.74], [-7.84, 2.21, 33.78], [-11.54, 3.4, 33.5], [-8.58, 2.85, 31.99], [-10.12, 4.15, 32.0], [-7.63, 0.12, 30.4], [-7.83, 2.24, 30.21], [-9.8, 3.91, 29.24], [-9.6, 1.81, 28.96], [-6.73, 1.24, 27.34], [-8.18, 2.52, 27.49], [-11.73, 3.55, 39.31], [-11.84, 5.58, 39.34], [-0.04, 7.16, 38.38], [-13.56, 5.07, 38.03], [-10.56, 4.48, 36.5], [-12.12, 5.78, 36.54], [-13.51, 5.04, 35.02], [-13.73, 7.13, 34.74], [-11.76, 5.49, 33.78], [-1.73, 6.68, 33.5], [-12.53, 6.14, 32.02], [-0.34, 7.42, 32.01], [-11.55, 3.43, 30.54], [-11.76, 5.52, 30.28], [-0.05, 7.16, 29.22], [-13.49, 5.03, 29.0], [-10.65, 4.53, 27.52], [-12.1, 5.78, 27.63], [-13.69, 1.36, 39.31], [-0.06, 3.39, 39.34], [-2.0, 4.98, 38.38], [-1.78, 2.88, 38.03], [-12.53, 2.29, 36.5], [-0.34, 3.6, 36.54], [-1.73, 2.85, 35.02], [-1.95, 4.95, 34.74], [-13.73, 3.31, 33.78], [-3.69, 4.49, 33.5], [-0.76, 3.95, 32.03], [-2.31, 5.23, 32.0], [-13.55, 1.22, 30.53], [-13.74, 3.33, 30.3], [-1.95, 4.94, 29.27], [-1.7, 2.82, 28.98], [-12.54, 2.27, 27.6], [-0.25, 3.56, 27.6]], "relaxed_positions_A": [[-5.9, 1.92, 6.74], [-7.98, 3.42, 7.09], [-7.98, 0.41, 7.09], [-8.96, 5.74, 8.06], [-8.51, 7.28, 8.35], [-8.51, 4.21, 8.35], [-5.28, 3.43, 8.87], [-5.28, 0.41, 8.87], [-7.57, 4.27, 9.7], [-7.57, 7.21, 9.69], [-6.24, 0.36, 10.2], [-6.24, 3.47, 10.2], [-6.68, 1.92, 10.48], [-5.66, 4.11, 11.52], [-5.66, 7.38, 11.52], [-8.17, 5.74, 12.09], [-5.58, 1.91, 13.26], [-8.08, 3.55, 13.83], [-8.08, 0.28, 13.83], [-7.01, 5.74, 14.85], [-7.49, 7.29, 15.15], [-7.49, 4.2, 15.15], [-6.17, 3.38, 15.64], [-6.17, 0.45, 15.64], [-8.46, 4.28, 16.46], [-8.46, 7.21, 16.46], [-5.2, 0.37, 16.96], [-5.2, 3.46, 16.96], [-4.72, 1.91, 17.25], [-5.79, 4.11, 18.28], [-5.79, 7.38, 18.28], [-7.87, 5.74, 18.85], [-5.87, 1.91, 20.02], [-8.24, 3.5, 20.58], [-7.97, 0.26, 20.54], [-9.04, 5.77, 21.63], [-8.44, 7.28, 21.92], [-8.47, 4.27, 21.95], [-5.0, 3.45, 21.89], [-4.93, 0.44, 23.02], [-7.09, 4.57, 22.78], [-7.29, 7.15, 23.08], [-6.4, 0.69, 23.69], [-6.0, 3.43, 23.18], [-6.89, 2.07, 23.0], [-5.4, 3.63, 24.61], [-6.34, 0.72, 25.27], [-7.88, 4.32, 25.42], [-1.32, 1.92, 6.74], [-3.4, 3.42, 7.09], [-3.4, 0.41, 7.09], [-4.38, 5.74, 8.06], [-3.93, 7.28, 8.35], [-3.93, 4.21, 8.35], [-0.7, 3.43, 8.87], [-0.7, 0.41, 8.87], [-2.99, 4.27, 9.7], [-2.99, 7.21, 9.69], [-1.66, 0.36, 10.2], [-1.66, 3.47, 10.2], [-2.1, 1.92, 10.48], [-1.08, 4.11, 11.52], [-1.08, 7.38, 11.52], [-3.58, 5.74, 12.09], [-1.0, 1.91, 13.26], [-3.5, 3.55, 13.83], [-3.5, 0.28, 13.83], [-2.43, 5.74, 14.85], [-2.91, 7.29, 15.15], [-2.91, 4.2, 15.15], [-1.59, 3.38, 15.64], [-1.59, 0.45, 15.64], [-3.88, 4.28, 16.46], [-3.88, 7.21, 16.46], [-0.62, 0.37, 16.96], [-0.62, 3.46, 16.96], [-0.14, 1.91, 17.25], [-1.21, 4.11, 18.28], [-1.21, 7.38, 18.28], [-3.29, 5.74, 18.85], [-1.29, 1.91, 20.02], [-2.83, 3.92, 20.57], [-3.45, 0.66, 20.78], [-4.2, 5.97, 21.6], [-3.74, 7.48, 22.1], [-3.69, 4.41, 21.78], [-0.66, 3.76, 23.18], [-0.26, 0.7, 22.8], [-3.11, 4.38, 23.26], [-2.56, 7.3, 23.21], [-1.44, 0.62, 23.95], [-1.97, 3.66, 24.14], [-2.18, 2.05, 24.21], [-1.99, 4.6, 25.44], [-0.89, 7.61, 25.29], [-4.68, 6.11, 25.09], [-10.48, 1.92, 6.74], [-12.56, 3.42, 7.09], [-12.56, 0.41, 7.09], [-13.54, 5.74, 8.06], [-13.09, 7.28, 8.35], [-13.09, 4.21, 8.35], [-9.86, 3.43, 8.87], [-9.86, 0.41, 8.87], [-12.15, 4.27, 9.7], [-12.15, 7.21, 9.69], [-10.82, 0.36, 10.2], [-10.82, 3.47, 10.2], [-11.26, 1.92, 10.48], [-10.24, 4.11, 11.52], [-10.24, 7.38, 11.52], [-12.75, 5.74, 12.09], [-10.16, 1.91, 13.26], [-12.66, 3.55, 13.83], [-12.66, 0.28, 13.83], [-11.59, 5.74, 14.85], [-12.07, 7.29, 15.15], [-12.07, 4.2, 15.15], [-10.75, 3.38, 15.64], [-10.75, 0.45, 15.64], [-13.04, 4.28, 16.46], [-13.04, 7.21, 16.46], [-9.78, 0.37, 16.96], [-9.78, 3.46, 16.96], [-9.3, 1.91, 17.25], [-10.37, 4.11, 18.28], [-10.37, 7.38, 18.28], [-12.45, 5.74, 18.85], [-10.46, 1.91, 20.02], [-12.98, 3.57, 20.77], [-12.26, 0.21, 20.89], [-13.33, 5.83, 22.14], [-12.76, 7.36, 22.31], [-13.16, 4.19, 22.21], [-9.42, 3.5, 23.03], [-9.61, 0.51, 22.62], [-11.93, 3.81, 23.2], [-11.74, 7.2, 23.6], [-10.32, 0.23, 24.1], [-10.67, 3.29, 24.06], [-10.75, 1.76, 24.54], [-10.53, 4.22, 25.36], [-9.43, 7.03, 25.12], [-13.19, 5.41, 25.28], [-3.89, 4.6, 39.19], [-3.99, 6.64, 39.22], [-5.94, 0.56, 38.26], [-5.71, 6.13, 37.91], [-2.72, 5.54, 36.38], [-4.28, 6.84, 36.42], [-5.67, 6.09, 34.9], [-5.88, 0.53, 34.62], [-3.92, 6.55, 33.66], [-7.63, 0.08, 33.38], [-4.69, 7.18, 31.88], [-6.24, 0.81, 31.86], [-3.72, 4.45, 30.39], [-3.93, 6.54, 30.13], [-5.91, 0.52, 29.02], [-5.62, 6.05, 28.79], [-2.62, 5.34, 27.38], [-4.11, 6.68, 27.45], [-1.92, 6.79, 39.19], [-2.03, 1.17, 39.22], [-3.97, 2.75, 38.26], [-3.75, 0.66, 37.91], [-0.76, 0.07, 36.38], [-2.31, 1.37, 36.42], [-3.7, 0.62, 34.9], [-3.92, 2.72, 34.62], [-1.96, 1.08, 33.66], [-5.66, 2.27, 33.38], [-2.73, 1.72, 31.89], [-4.29, 3.01, 31.89], [-1.75, 6.65, 30.39], [-1.97, 1.07, 30.14], [-3.95, 2.7, 29.15], [-3.67, 0.57, 28.81], [-0.87, 0.17, 27.35], [-2.34, 1.38, 27.45], [-5.85, 2.41, 39.19], [-5.96, 4.45, 39.22], [-7.9, 6.03, 38.26], [-7.68, 3.94, 37.91], [-4.68, 3.35, 36.38], [-6.24, 4.65, 36.42], [-7.63, 3.9, 34.9], [-7.85, 6.0, 34.62], [-5.88, 4.36, 33.66], [-9.59, 5.55, 33.38], [-6.65, 5.0, 31.88], [-8.19, 6.3, 31.87], [-5.68, 2.25, 30.37], [-5.88, 4.37, 30.11], [-7.88, 6.05, 29.0], [-7.6, 3.92, 28.83], [-4.63, 3.32, 27.39], [-6.13, 4.57, 27.4], [-9.78, 5.7, 39.19], [-9.88, 0.07, 39.22], [-11.83, 1.66, 38.26], [-11.6, 7.22, 37.91], [-8.61, 6.63, 36.38], [-10.17, 0.28, 36.42], [-11.56, 7.19, 34.9], [-11.77, 1.63, 34.62], [-9.81, -0.02, 33.66], [-13.52, 1.17, 33.38], [-10.57, 0.63, 31.9], [-12.13, 1.92, 31.9], [-9.58, 5.57, 30.37], [-9.8, 0.01, 30.14], [-11.8, 1.65, 29.22], [-11.57, 7.2, 28.89], [-8.88, 6.84, 27.29], [-10.32, 0.4, 27.49], [-7.81, 0.23, 39.19], [-7.92, 2.26, 39.22], [-9.86, 3.84, 38.26], [-9.64, 1.75, 37.91], [-6.65, 1.16, 36.38], [-8.2, 2.46, 36.42], [-9.59, 1.72, 34.9], [-9.81, 3.81, 34.62], [-7.85, 2.17, 33.66], [-11.55, 3.36, 33.38], [-8.6, 2.81, 31.88], [-10.14, 4.11, 31.89], [-7.63, 0.07, 30.33], [-7.83, 2.18, 30.11], [-9.8, 3.85, 29.14], [-9.59, 1.75, 28.85], [-6.73, 1.17, 27.28], [-8.17, 2.48, 27.39], [-11.74, 3.51, 39.19], [-11.85, 5.54, 39.22], [-0.05, 7.13, 38.26], [-13.57, 5.03, 37.91], [-10.57, 4.44, 36.38], [-12.13, 5.74, 36.42], [-13.52, 5.0, 34.9], [-13.74, 7.1, 34.62], [-11.77, 5.45, 33.66], [-1.74, 6.64, 33.38], [-12.54, 6.1, 31.9], [-0.35, 7.39, 31.89], [-11.56, 3.38, 30.42], [-11.76, 5.48, 30.16], [-0.03, 7.13, 29.11], [-13.5, 4.99, 28.89], [-10.65, 4.48, 27.43], [-12.1, 5.73, 27.51], [-13.7, 1.32, 39.19], [-0.07, 3.35, 39.22], [-2.01, 4.94, 38.26], [-1.79, 2.84, 37.91], [-12.53, 2.26, 36.38], [-0.35, 3.56, 36.42], [-1.74, 2.81, 34.9], [-1.96, 4.91, 34.62], [-13.74, 3.27, 33.66], [-3.7, 4.46, 33.38], [-0.77, 3.91, 31.91], [-2.32, 5.2, 31.89], [-13.54, 1.18, 30.41], [-13.73, 3.27, 30.17], [-1.95, 4.89, 29.18], [-1.72, 2.79, 28.87], [-12.57, 2.29, 27.51], [-0.3, 3.55, 27.47]], "largest_force_eV_per_A": 0.063}, "notes_on_the_results": {"warnings": ["The slab of BaSi₂O₅ carries a field, by which its levels are put 0.43 eV lower at the interface than in its middle. The values are less sure for that.", "The joined cell has rearranged, moving an atom of Ba in BaSi₂O₅ by 1.5 Å, and another search could end elsewhere."]}, "run_times": ["structure search with the learned potential PET-MAD and D3 (270 atoms): 1,216 s on 16 vCPUs (AMD EPYC).", "r²SCAN+rVV10 potentials and edges of a bulk crystal in our DFT code (32 atoms): 9 s on 16 vCPUs (AMD EPYC).", "HSE06 band edges of a bulk crystal in our DFT code (32 atoms): 20 s on 60 vCPUs (Intel Xeon).", "r²SCAN+rVV10 relaxation of a slab in our DFT code, 4 runs (270 atoms): 8,135 to 11,897 s each on 16 vCPUs (AMD EPYC, Intel Xeon).", "r²SCAN+rVV10 single point of a slab in our DFT code (270 atoms): 4,424 s on 16 vCPUs (AMD EPYC).", "r²SCAN+rVV10 relaxation of a slab in our DFT code, 6 runs (126 to 270 atoms): 91 to 2,347 s each on 16 vCPUs (AMD EPYC, Intel Xeon).", "r²SCAN+rVV10 single point of a slab in our DFT code, 6 runs (126 to 270 atoms): 107 to 427 s each on 16 vCPUs (AMD EPYC, Intel Xeon).", "r²SCAN+rVV10 relaxation of a slab in our DFT code, 2 runs (270 atoms): 4,027 to 6,711 s each on 16 vCPUs (AMD EPYC)."]}